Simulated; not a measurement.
{"property": "how strain changes a point defect's energies", "host": "4H-SiC", "formula": "SiC", "defect": "Be on a site of Si paired with P on a site of C", "symbol": "Be_Si–P_C", "method": "Plane-wave PAW DFT, in a supercell of 400 sites with one k-point at Γ, Gaussian smearing of 0.01 eV and no symmetry, at 0 K and without vibrations, dispersion or spin–orbit coupling. Each charge starts from its own lowest site, structure and spin, which a search of many sites, rebonded shapes and random moves had found in r²SCAN and HSE06, without strain and with an older build. HSE06 relaxed the atoms to 0.005 eV/Å without strain, and to 0.01 at each strain of the series. DD-r²SCAN, r²SCAN and HSEsol each moved the atoms again, without strain. Each method has its own lattice and elastic constants, and its cutoff's middle is 390 eV in HSE06, 450 eV in DD-r²SCAN, 450 eV in r²SCAN and 570 eV in HSEsol. DD-r²SCAN is a dielectric-dependent global hybrid on r²SCAN, whose 15.1% of exact exchange is the inverse of r²SCAN's optical permittivity. G₀W₀ gives only the slope of the host's gap, on r²SCAN's orbitals and lattice and among 6×6×2 k-points. Each relaxed cell was searched for lower electronic states, with an open shell's net spin held. A strained one starts from the unstrained structure and magnetic order, so another form may come lower under strain. Dipoles come from the stress less the perfect supercell's, averaged over the defect's own symmetry. Charged formation energies have Kumagai and Oba's correction, with r²SCAN's static permittivity and its slope in the strain. Their dipoles take the band edge's own slope, in place of the program's estimated offset.", "known_error": "Against measurements, and as a share of their mean size, HSE06 missed the volumes of 12 dopants in Si, Ge, GaAs and diamond by 20% on average, the pressure shifts of 16 levels in Si, Ge, GaAs and InP by 19%, and the traceless dipoles of 6 defects in Si and diamond by 26%, with every clear sign right. Most of those levels' shifts are largely the band's own. No other host was checked, and so no oxide or nitride.", "definitions": "Strain and stress are positive in tension. The conventional cell's a lies along x and its b in the plane of x and y, and tensors are listed as xx, yy, zz, yz, xz and xy. The elastic dipole is minus the formation energy's slope in the strain, with the atoms' chemical potentials fixed. The relaxation volume is that energy's slope in the pressure, where 1 Å³ is 6.24 meV/GPa. It's the crystal's change of volume at a fixed number of sites. An atom's listed neighbours are only its nearest, and may leave out bonds that are over about a tenth longer. A charged defect's values depend on where its electrons go, and have the Fermi level tied to the valence band's top unless they name the conduction band. Where a strain splits either edge, dipoles and slopes take its mean, while the series takes the highest valence state and the lowest conduction one. Under biaxial strain the crystal is a film on the named plane with a free face, and under uniaxial stress a bar along the named direction with free sides, both by linear elasticity. Slopes are for the printed orientation under each equivalent plane or direction. The series takes at each sign the one that lowers the energy most, as if the defect could turn. Each charge is oriented and turned by itself, so the difference of two charges' printed slopes needn't be a level's. The values hold only for the printed form and its copies under the host's symmetry. Any form on an unlike site or along an unlike bond (basal instead of along c, or the reverse) wasn't strained, though it can lie close in energy and have slopes of the other sign.", "notes": ["At the charge +1: Another spin lay close in the search, so the spin is uncertain.", "DD-r²SCAN has no value for the charge +1, since its spin was shared out differently.", "At a biaxial strain of +2% in HSE06, the charge 0 may have changed its form, as an atom moved 0.23 Å and its spin moved."], "host_crystal": {"space_group": "P6_3mc", "a_b_c_Å": {"HSE06": [3.073, 3.073, 10.056], "DD-r²SCAN": [3.069, 3.069, 10.048], "r²SCAN": [3.078, 3.078, 10.077], "HSEsol": [3.062, 3.062, 10.021]}, "volume_per_atom_Å3": {"HSE06": 10.28, "DD-r²SCAN": 10.25, "r²SCAN": 10.33, "HSEsol": 10.17}, "bulk_modulus_GPa": {"HSE06": 233, "DD-r²SCAN": 235, "r²SCAN": 227, "HSEsol": 238}, "elastic_constants_in_HSE06_GPa": {"C11": 528, "C12": 115, "C13": 58, "C33": 577, "C44": 171, "C66": 207}, "band_gap_eV": {"HSE06": 3.15, "DD-r²SCAN": 3.51, "r²SCAN": 2.61, "HSEsol": 3.09}, "gap_under_pressure_meV_per_GPa": {"HSE06": 2.4, "DD-r²SCAN": 3.0, "r²SCAN": 2.2, "HSEsol": 2.3, "G₀W₀": 4.4}, "dipole_to_add_per_unit_charge_for_the_conduction_band_in_HSE06_eV": [-2.6, -2.6, 6.7, 0.0, 0.0, 0.0]}, "states": [{"charge": 1, "net_spin_μB": 0, "structure_in_HSE06": {"point_group_within_0.1_Å": "m", "in_words": "One Be has 3 C at 1.78 to 1.80 Å and 1 P at 2.15 Å, and lies 0.52 Å from a site of Si, which in the perfect crystal has 4 neighbours at a mean 1.89 Å. One P has 1 Be at 2.15 Å and 3 Si at 2.18 to 2.19 Å, and lies 0.25 Å from a site of C, which in the perfect crystal has 4 neighbours at a mean 1.88 Å.", "nearest_atoms_Å": ["Be 0.87 0.50 0.39", "P -0.87 -0.50 -0.39", "C 0.46 0.27 2.10", "C 1.97 -0.66 -0.45", "C 0.41 2.03 -0.45", "Si -1.04 -0.60 -2.56", "Si -1.03 -2.58 0.29", "Si -2.75 0.40 0.29"]}, "Bader_charges_and_volumes_in_HSE06": "Be +1.64 e and 1.8 Å³; P -1.60 e and 20.7 Å³; the perfect host's C -2.87 e and 16.3 Å³; the perfect host's Si +2.87 e and 4.3 Å³", "elastic_dipole_eV": {"HSE06": [3.7, 11.9, 12.4, -1.6, -2.8, -7.1], "r²SCAN": [5.2, 13.5, 13.4, -1.7, -2.9, -7.2], "HSEsol": [3.5, 11.8, 12.3, -1.7, -2.9, -7.2]}, "relaxation_volume_Å3": {"HSE06": 6.4, "r²SCAN": 7.6, "HSEsol": 6.2}, "relaxation_volume_with_the_Fermi_level_at_the_conduction_band_Å3": {"HSE06": 6.8, "r²SCAN": 7.9, "HSEsol": 6.6}, "slopes_of_the_formation_energy": {"meV_per_%_of_biaxial_strain": {"(0 0 1)": {"HSE06": -131, "r²SCAN": -163, "HSEsol": -127}}, "meV_per_%_of_strain_under_uniaxial_stress": {"[1 0 0], [1 1 0]": {"HSE06": -2, "r²SCAN": -15, "HSEsol": 0}, "[0 1 0]": {"HSE06": -151, "r²SCAN": -166, "HSEsol": -151}}}}, {"charge": 0, "net_spin_μB": 1, "structure_in_HSE06": {"point_group_within_0.04_Å": "m", "in_words": "One Be has 3 C at 1.81 to 1.82 Å and 1 P at 2.12 Å, and lies 0.43 Å from a site of Si, which in the perfect crystal has 4 neighbours at a mean 1.89 Å. One P has 1 Be at 2.12 Å and 3 Si at 2.16 to 2.17 Å, and lies 0.19 Å from a site of C, which in the perfect crystal has 4 neighbours at a mean 1.88 Å. The largest moments, in μB, are 0.25 on P, 0.10 on C and 0.10 on C.", "nearest_atoms_Å": ["Be 0.86 0.50 0.38", "P -0.86 -0.50 -0.38", "C 0.53 0.30 2.14", "C 2.07 -0.61 -0.42", "C 0.51 2.10 -0.42", "Si -1.00 -0.58 -2.53", "Si -0.99 -2.55 0.30", "Si -2.70 0.42 0.30"]}, "Bader_charges_and_volumes_in_HSE06": "Be +1.64 e and 1.8 Å³; P -1.81 e and 21.1 Å³", "elastic_dipole_eV": {"HSE06": [7.4, 11.9, 14.4, -0.8, -1.5, -3.9], "DD-r²SCAN": [7.8, 12.4, 15.0, -0.9, -1.5, -4.0], "r²SCAN": [7.7, 12.3, 14.8, -0.8, -1.4, -3.9], "HSEsol": [7.4, 11.9, 14.4, -0.9, -1.5, -3.9]}, "relaxation_volume_Å3": {"HSE06": 7.8, "DD-r²SCAN": 8.0, "r²SCAN": 8.2, "HSEsol": 7.6}, "slopes_of_the_formation_energy": {"meV_per_%_of_biaxial_strain": {"(0 0 1)": {"HSE06": -165, "DD-r²SCAN": -175, "r²SCAN": -174, "HSEsol": -162}}, "meV_per_%_of_strain_under_uniaxial_stress": {"[1 0 0], [1 1 0]": {"HSE06": -38, "DD-r²SCAN": -42, "r²SCAN": -42, "HSEsol": -37}, "[0 1 0]": {"HSE06": -119, "DD-r²SCAN": -125, "r²SCAN": -124, "HSEsol": -118}}}}, {"charge": -1, "net_spin_μB": 0, "structure_in_HSE06": {"point_group_within_0.1_Å": "m", "in_words": "One Be has 3 C at 1.84 to 1.85 Å and 1 P at 2.05 Å, and lies 0.33 Å from a site of Si, which in the perfect crystal has 4 neighbours at a mean 1.89 Å. One P has 1 Be at 2.05 Å and 3 Si at 2.14 Å, and lies 0.17 Å from a site of C, which in the perfect crystal has 4 neighbours at a mean 1.88 Å.", "nearest_atoms_Å": ["Be 0.83 0.48 0.35", "P -0.83 -0.48 -0.35", "C 2.15 -0.57 -0.39", "C 0.58 2.15 -0.39", "C 0.58 0.34 2.18", "Si -0.97 -2.51 0.30", "Si -0.97 -0.56 -2.48", "Si -2.66 0.42 0.30"]}, "Bader_charges_and_volumes_in_HSE06": "Be +1.63 e and 1.8 Å³; P -2.09 e and 21.6 Å³", "elastic_dipole_eV": {"HSE06": [11.5, 12.0, 16.2, -0.2, -0.3, -0.4], "DD-r²SCAN": [12.0, 12.5, 16.9, -0.2, -0.4, -0.5], "r²SCAN": [11.4, 11.9, 16.3, -0.2, -0.4, -0.5], "HSEsol": [11.5, 12.0, 16.3, -0.2, -0.3, -0.4]}, "relaxation_volume_Å3": {"HSE06": 9.2, "DD-r²SCAN": 9.4, "r²SCAN": 9.4, "HSEsol": 8.9}, "relaxation_volume_with_the_Fermi_level_at_the_conduction_band_Å3": {"HSE06": 8.8, "DD-r²SCAN": 8.9, "r²SCAN": 9.0, "HSEsol": 8.6}, "slopes_of_the_formation_energy": {"meV_per_%_of_biaxial_strain": {"(0 0 1)": {"HSE06": -203, "DD-r²SCAN": -214, "r²SCAN": -205, "HSEsol": -201}}, "meV_per_%_of_strain_under_uniaxial_stress": {"[1 0 0], [1 1 0]": {"HSE06": -78, "DD-r²SCAN": -82, "r²SCAN": -79, "HSEsol": -76}, "[0 1 0]": {"HSE06": -86, "DD-r²SCAN": -92, "r²SCAN": -88, "HSEsol": -84}}}}], "levels": [{"transition": "(+1/0)", "above_the_valence_band_eV": {"HSE06": 0.19, "r²SCAN": 0.03, "HSEsol": 0.22}, "growth_of_its_distance_from_the_valence_band_meV_per_GPa": {"HSE06": 8, "r²SCAN": 4, "HSEsol": 8}, "growth_of_its_distance_from_the_conduction_band_meV_per_GPa": {"HSE06": -6, "r²SCAN": -2, "HSEsol": -6}}, {"transition": "(0/-1)", "above_the_valence_band_eV": {"HSE06": 0.76, "DD-r²SCAN": 0.9, "r²SCAN": 0.53, "HSEsol": 0.77}, "growth_of_its_distance_from_the_valence_band_meV_per_GPa": {"HSE06": 9, "DD-r²SCAN": 9, "r²SCAN": 7, "HSEsol": 9}, "growth_of_its_distance_from_the_conduction_band_meV_per_GPa": {"HSE06": -6, "DD-r²SCAN": -6, "r²SCAN": -5, "HSEsol": -6}}], "agreement_of_the_methods": "Each of the defect's volumes and slopes has 3 to 4 methods. Of the 18 that aren't close to zero, they differ on the sign of 1 (the uniaxial slope for the charge +1 on [1 0 0]), and their range is a median 11% of the largest size. They agree on the order of the charges' volumes.", "series_in_HSE06": {"hydrostatic_pressure": {"volume_change_%": [-1.5, 0.0, 1.5], "pressure_GPa": [3.6, 0.0, -3.38], "band_gap_eV": [3.154, 3.146, 3.137], "charge_+1": {"change_in_formation_energy_meV": [139, 0, -142], "the_same_at_the_conduction_band_meV": [147, 0, -151], "mean_distance_from_Be_to_its_3_nearest_C_Å": [1.78, 1.794, 1.807], "mean_distance_from_P_to_its_1_nearest_Be_Å": [2.135, 2.15, 2.165]}, "charge_0": {"change_in_formation_energy_meV": [169, 0, -169], "mean_distance_from_Be_to_its_3_nearest_C_Å": [1.804, 1.817, 1.83], "mean_distance_from_P_to_its_1_nearest_Be_Å": [2.106, 2.121, 2.135]}, "charge_-1": {"change_in_formation_energy_meV": [200, 0, -199], "mean_distance_from_Be_to_its_3_nearest_C_Å": [1.833, 1.846, 1.859], "mean_distance_from_P_to_its_1_nearest_Be_Å": [2.034, 2.046, 2.058]}, "(+1/0)_above_the_valence_band_eV": [0.224, 0.195, 0.168], "(0/-1)_above_the_valence_band_eV": [0.796, 0.765, 0.735]}, "biaxial_strain_on_(0 0 1)": {"strain_%": [-2.0, -1.0, 0.0, 1.0, 2.0], "stress_GPa": [-13.71, -6.58, 0.0, 6.06, 11.62], "volume_change_per_unit_strain": 1.8, "band_gap_eV": [2.986, 3.073, 3.146, 3.145, 3.042], "rise_of_the_valence_top_beyond_its_mean_slope_meV": [14, 3, 0, 62, 158], "charge_+1": {"change_in_formation_energy_meV": [224, 123, 0, -86, -178], "the_same_at_the_conduction_band_meV": [64, 50, 0, -87, -282], "mean_distance_from_Be_to_its_3_nearest_C_Å": [1.767, 1.78, 1.794, 1.807, 1.822], "mean_distance_from_P_to_its_1_nearest_Be_Å": [2.101, 2.126, 2.15, 2.175, 2.196]}, "charge_0": {"change_in_formation_energy_meV": [305, 159, 0, -171, -405], "mean_distance_from_Be_to_its_3_nearest_C_Å": [1.792, 1.804, 1.817, 1.829, 1.911], "mean_distance_from_P_to_its_1_nearest_Be_Å": [2.074, 2.097, 2.121, 2.146, 2.08]}, "charge_-1": {"change_in_formation_energy_meV": [389, 199, 0, -266, -565], "mean_distance_from_Be_to_its_3_nearest_C_Å": [1.82, 1.833, 1.846, 1.86, 1.873], "mean_distance_from_P_to_its_1_nearest_Be_Å": [2.009, 2.026, 2.046, 2.065, 2.085]}, "(+1/0)_above_the_valence_band_eV": [0.276, 0.231, 0.195, 0.11, -0.032], "notes": ["At +2%, (+1/0) lies in the valence band, so the charge +1 isn't stable in the gap there, though the supercell holds it."], "(0/-1)_above_the_valence_band_eV": [0.849, 0.805, 0.765, 0.67, 0.604]}, "uniaxial_stress_along_[1 0 0]_unless_another_is_named": {"strain_%": [-1.0, 0.0, 1.0], "stress_GPa": [-5.12, 0.0, 4.87], "volume_change_per_unit_strain": 0.71, "band_gap_eV": [3.04, 3.146, 3.068], "rise_of_the_valence_top_beyond_its_mean_slope_meV": [55, 0, 50], "charge_+1": {"direction": ["[1 0 0]", null, "[0 1 0]"], "change_in_formation_energy_meV": [12, 0, -103], "the_same_at_the_conduction_band_meV": [-93, 0, -181], "mean_distance_from_Be_to_its_3_nearest_C_Å": [1.794, 1.794, 1.803], "mean_distance_from_P_to_its_1_nearest_Be_Å": [2.126, 2.15, 2.153]}, "charge_0": {"direction": ["[1 0 0]", null, "[0 1 0]"], "change_in_formation_energy_meV": [6, 0, -120], "mean_distance_from_Be_to_its_3_nearest_C_Å": [1.827, 1.817, 1.826], "mean_distance_from_P_to_its_1_nearest_Be_Å": [2.084, 2.121, 2.121]}, "charge_-1": {"direction": ["[1 0 0]", null, "[0 1 0]"], "change_in_formation_energy_meV": [22, 0, -137], "mean_distance_from_Be_to_its_3_nearest_C_Å": [1.843, 1.846, 1.856], "mean_distance_from_P_to_its_1_nearest_Be_Å": [2.035, 2.046, 2.047]}, "(+1/0)_above_the_valence_band_eV": [0.188, 0.195, 0.177], "(0/-1)_above_the_valence_band_eV": [0.781, 0.765, 0.747]}}, "run_times": ["HSE06 relaxation and search for lower states of the perfect supercell, in the DFT code (400 atoms): 36 s on one H200.", "HSE06 relaxation and search for lower states, in the DFT code, 3 runs (400 atoms): 35 to 67 s each on one H100.", "HSE06 relaxations and searches for lower states under strain of the perfect supercell, in the DFT code, 4 runs (400 atoms): 63 to 113 s each on one H200.", "HSE06 relaxations and searches for lower states under strain, in the DFT code, 3 runs (400 atoms): 219 to 380 s each on one H100.", "DD-r²SCAN relaxation and search for lower states of the perfect supercell, in the DFT code (400 atoms): 45 s on one H100.", "DD-r²SCAN relaxation and search for lower states, in the DFT code, 3 runs (400 atoms): 46 to 203 s each on one H100.", "r²SCAN relaxation and search for lower states of the perfect supercell, in the DFT code (400 atoms): 122 s on 16 vCPUs (AMD EPYC).", "r²SCAN relaxation and search for lower states, in the DFT code, 3 runs (400 atoms): 229 to 462 s each on 16 vCPUs (AMD EPYC 9755, Intel Xeon 6975P-C).", "HSEsol relaxation and search for lower states of the perfect supercell, in the DFT code (400 atoms): 53 s on one H100.", "HSEsol relaxation and search for lower states, in the DFT code, 3 runs (400 atoms): 56 to 79 s each on one H100."]}